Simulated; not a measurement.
{"formula": "ScZr2Rh5", "space_group": "Pbam", "property": "plasma frequency and Fermi velocity", "method": {"name": "r²SCAN", "program": "The DFT code and BoltzTraP2 26.3.1", "known_error": "In our tests on 28 metals, its plasma frequencies missed the measured ones by 13% in the median and were mostly too high, most of all in the magnets Fe and FeSn, at 1.7 and 2.6 times the measured."}, "notes": ["BoltzTraP2 interpolated the bands from 960 irreducible k-points. The sums over the Fermi surface are at 300 K, without spin–orbit coupling. The plasma frequency is Drude's, unscreened. All electrons are taken to have one mean free path λ, which isn't calculated. Correlations that make electrons heavier are left out."], "structure": {"cell": {"a": 5.57, "b": 10.932, "c": 4.228}, "sites": [["Sc", "2a", 0, 0, 0], ["Zr", "4h", 0.1605, 0.3553, 0.5], ["Rh", "2c", 0, 0.5, 0], ["Rh", "4g", 0.0899, 0.7527, 0], ["Rh", "4h", 0.1836, 0.109, 0.5]], "relaxed_in": "r²SCAN", "starting_structure": "a guess, made by putting other elements into another crystal's structure, and relaxing or resizing it with learned potentials"}, "values": {"plasma_frequency_eV": 3.25, "rms_fermi_velocity_1e5_m_per_s": 3.19, "resistivity_times_mean_free_path_1e-16_ohm_m2": 16.6, "lowest_plasma_frequency_eV": 2.33, "highest_plasma_frequency_eV": 3.75, "resistivity_times_mean_free_path_along_best_axis_1e-16_ohm_m2": 13.6, "resistivity_times_mean_free_path_along_worst_axis_1e-16_ohm_m2": 28.5}, "ground_state": {"method": "r²SCAN", "program": "dft", "energy_above_hull_meV_per_atom": 12, "magnetic_order": "none"}, "notes_on_the_results": {"notes": ["The plasma frequency is 3.75 eV along a, 3.48 along c and 2.33 along b, with a root mean square of 3.25. On their own k-mesh, these sums have 0.64 states per eV and atom at the Fermi level.", "The resistivity times λ is 13.6 × 10⁻¹⁶ Ω m² along a, 13.9 along c and 28.5 along b, with a harmonic mean of 16.6."]}, "run_times": {"this_property": ["r²SCAN single point with band energies, 8 runs (16 atoms, 180 k-points): from 13 s (bands at 64 k-points) to 38 s (bands at 320 k-points) on 16 vCPUs, summing to 3.6 min.", "BoltzTraP2, band interpolation and Boltzmann transport, 4 runs (16 atoms): from 4 s (8 bands, 64 irreducible k-points) to 7 s (10 bands, 960 irreducible k-points) on 4 vCPUs, summing to 19 s.", "Together these used 59 vCPU-minutes."]}}